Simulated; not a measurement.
{"subject": "Diffusion of Cu in place of Ti, with one Ti vacancy, along the Σ13 (510)[001] symmetric tilt boundary of TiN (rock salt)", "series": ["Vacancies, alone or with a guest, diffusing along the Σ13 (510)[001] symmetric tilt boundary of TiN (rock salt), in which the moving element changes", "Diffusion of Cu in place of Ti, with one Ti vacancy, along grain boundaries of TiN (rock salt), in which the boundary changes"], "method": "Plane-wave PAW r²SCAN, at a cutoff of 510 eV, with no spin–orbit coupling, zero-point energy, tunnelling or entropy. The periodic cell has 232 sites and one defect, 8.5 Å from its images. Its size is fixed, as are the atoms at its second boundary, 13.3 Å away. The perfect crystal's cell has 128 sites, and meshes that are about as dense. The perfect crystal's lowest form was also relaxed in r²SCAN in a cell of 432 sites. That changes its lowest energy by -0.10 eV in r²SCAN, and the segregation energies count from there. PBEsol and RPBE take r²SCAN's change. The perfect crystal's barriers are still the smaller cell's. A learned potential proposed the defect's forms and the hops between them, some of several atoms at once, within about 4.5 Å of the boundary. An optimiser of ours then relaxed on r²SCAN's forces the forms that might be lowest, and the forms and saddles of the lowest routes, aiming at 0.03 eV/Å, on 4 k-points and with a Gaussian smearing of 0.25 eV. Those runs had no spin. It passed by those of the host's hops that the potential, corrected by the case's DFT results, put about 0.3 eV or more under their route's top. Hops in which atoms pass from site to site in a ring round the cell were left out. Each relaxed hop was traced from end to end, in steps that move no atom by more than about 1 Å, so a short one may have no points but its ends and its top. No frequencies were calculated. Each energy is a single point on 24 k-points, with a search for lower electronic states, extrapolated from a smearing of 0.15 eV. There the program solves a few k-points and interpolates to the rest, and the search's trials take a coarser mesh. The other methods are such single points on r²SCAN's deciding structures, on 24 k-points, scaled to their own volume of TiN: PBEsol (480 eV, lengths × 0.9931) and RPBE (480 eV, lengths × 1.01). Lengths, charges and moments are r²SCAN's. A route is a chain of hops that carries Cu on without end, at least partly along the named direction, and its migration barrier is its highest point over that defect's lowest form. A guest and its vacancy or extra atom travel together, within about half the cell's width, so routes on which they part are left out. Of the host's atoms only Ti was sent from site to site, so forms and routes with antisites weren't sought, though any that turned up count. They could raise or lower the barrier. Each migration barrier counts from the lowest state in its own cell, so where the boundary binds the mover it can have a higher one than the crystal and still carry more.", "known_errors": "In random cases without a gap, a second search, twice as hard and on another potential, changed the easiest direction's value by 0.03 eV on average (2% of the mean value), and by over 0.1 eV in 4 of 32, and the other direction's by 0.02 eV on average (1% of the mean value), and by over 0.1 eV in 3 of 32. In tests, mostly of metals' grain boundaries, a new search in a cell of about twice the area changed the easiest direction's value by 0.15 eV on average (8% of the mean value), and by over 0.1 eV in 7 of 12, and the other direction's by 0.13 eV on average (6% of the mean value), and by over 0.1 eV in 3 of 11. One ordered boundary or interface at 0 K isn't a real one, which is more disordered and has many routes. ", "lab_check": "Too few measurements could be compared to pass or fail our migration barriers in conducting compounds. The mean error of r²SCAN was 1.56 eV for 3 loosely measured activation energies of guests in films of TiN (205% of their size, with all of ours too high). Such measurements disagree widely, and a film may have open gaps between its grains.", "clean_boundary": {"method": "r²SCAN", "crystal": "rock salt", "sigma": 13, "disorientation_deg": 22.62, "energy_J_m2": 2.165, "excess_volume_A": 1.24, "work_of_separation_J_m2": 1.45, "roomiest_hole_radius_A": 2.83, "roomiest_hole_radius_in_the_bulk_A": 1.83, "repeat_in_coincidence_cells": 1, "found_by": "A search of 475 trials on interatomic potentials, ranked by the learned PET-MAD, varied the grains' slide, the boundary's number of atoms and its repeat, at the crystal's composition. r²SCAN relaxed the lowest candidates, and this is the lowest of those that ended soundly, or the simplest that ties with it."}, "in_the_perfect_crystal": [{"defect": "Cu in place of Ti, with one Ti vacancy", "searched": {"PET-MAD": {"starts": 20, "forms": 4, "paths": 11}, "r²SCAN": {"forms": 4, "paths": 2}}, "forms": [{"form": "A", "Cu": {"neighbours_A": {"N": [2.11, 2.13, 2.17, 2.18, 2.25, 2.27]}, "next_atom_beyond_those_A": 2.9, "Voronoi_volume_A3": 10.3, "from_the_nearest_Ti_site_A": 0.1, "Bader_charge_e": 0.77}, "emptiest_Ti_site_before_it_was_emptied": {"neighbours_A": {"N": [2.12, 2.12, 2.12, 2.12, 2.12, 2.12]}, "next_atom_beyond_those_A": 2.99, "Voronoi_volume_A3": 9.5}, "nearest_atom_to_that_site_now_A": 2.18, "Cu_to_that_A": 5.88, "over_the_lowest_form_eV": {"r²SCAN": 0.0}}, {"form": "B", "Cu": {"neighbours_A": {"N": [2.11, 2.14, 2.18, 2.19, 2.23, 2.26]}, "next_atom_beyond_those_A": 2.91, "Voronoi_volume_A3": 10.3, "from_the_nearest_Ti_site_A": 0.09, "Bader_charge_e": 0.77}, "emptiest_Ti_site_before_it_was_emptied": {"neighbours_A": {"N": [2.12, 2.12, 2.12, 2.12, 2.12, 2.12]}, "next_atom_beyond_those_A": 2.99, "Voronoi_volume_A3": 9.5}, "nearest_atom_to_that_site_now_A": 2.18, "Cu_to_that_A": 5.11, "over_the_lowest_form_eV": {"r²SCAN": 0.0}}, {"form": "C", "Cu": {"neighbours_A": {"N": [1.91, 1.91, 2.23, 2.23]}, "next_atom_beyond_those_A": 2.64, "Voronoi_volume_A3": 10.6, "from_the_nearest_Ti_site_A": 0.59, "Bader_charge_e": 0.75}, "emptiest_Ti_site_before_it_was_emptied": {"neighbours_A": {"N": [2.12, 2.12, 2.12, 2.12, 2.12, 2.12]}, "next_atom_beyond_those_A": 2.99, "Voronoi_volume_A3": 9.5}, "nearest_atom_to_that_site_now_A": 2.17, "Cu_to_that_A": 2.4, "over_the_lowest_form_eV": {"r²SCAN": 0.03}}], "main_hops": [{"hop": 1, "between_forms": ["C", "C"], "atoms_that_move_A": [["Cu", 1.81]], "Cu_at_the_top": {"neighbours_A": {"N": [1.77, 1.77]}, "next_atom_beyond_those_A": 2.58, "Voronoi_volume_A3": 11.4, "Bader_charge_e": 0.62}, "top_over_its_two_ends_eV": {"r²SCAN": [0.23, 0.23]}, "top_over_the_lowest_form_eV": {"r²SCAN": 0.25}}, {"hop": 2, "between_forms": ["C", "C"], "atoms_that_move_A": [["Ti", 2.86]], "Ti_at_the_top": {"neighbours_A": {"N": [1.84, 1.9, 1.97, 2.19]}, "next_atom_beyond_those_A": 2.47, "Voronoi_volume_A3": 10.7, "Bader_charge_e": 1.91}, "top_over_its_two_ends_eV": {"r²SCAN": [2.88, 2.88]}, "top_over_the_lowest_form_eV": {"r²SCAN": 2.91}}], "lowest_route_in_any_direction": {"hops_in_a_repeat": 4, "repeat_A": 3.0, "highest_hop": 2, "migration_barrier_eV": {"r²SCAN": 2.91, "PBEsol": 3.0, "RPBE": 2.62}}}], "at_the_boundary": [{"defect": "Cu in place of Ti, with one Ti vacancy", "searched": {"PET-MAD": {"starts": 178, "forms": 221, "paths": 867}, "r²SCAN": {"forms": 53, "paths": 37, "further_tops_looked_at": 20}}, "forms": [{"form": "A", "Cu": {"height_A": 0.51, "neighbours_A": {"N": [1.93, 1.94]}, "next_atom_beyond_those_A": 2.59, "Voronoi_volume_A3": 16.0, "from_the_nearest_Ti_site_A": 1.51, "Bader_charge_e": 0.57}, "emptiest_Ti_site_before_it_was_emptied": {"height_A": 3.73, "neighbours_A": {"N": [2.11, 2.12, 2.12, 2.12, 2.13, 2.22]}, "next_atom_beyond_those_A": 2.92, "Voronoi_volume_A3": 9.7}, "nearest_atom_to_that_site_now_A": 2.13, "Cu_to_that_A": 4.45, "over_the_lowest_form_eV": {"r²SCAN": 0.0}}, {"form": "B", "Cu": {"height_A": 0.55, "neighbours_A": {"N": [1.97, 2.14]}, "next_atom_beyond_those_A": 2.62, "Voronoi_volume_A3": 20.1, "from_the_nearest_Ti_site_A": 2.68, "Bader_charge_e": -0.28}, "emptiest_Ti_site_before_it_was_emptied": {"height_A": 3.73, "neighbours_A": {"N": [2.11, 2.12, 2.12, 2.12, 2.13, 2.22]}, "next_atom_beyond_those_A": 2.92, "Voronoi_volume_A3": 9.7}, "nearest_atom_to_that_site_now_A": 2.11, "Cu_to_that_A": 5.95, "over_the_lowest_form_eV": {"r²SCAN": 0.48}}, {"form": "C", "Cu": {"height_A": 0.49, "neighbours_A": {"N": [1.94, 2.02]}, "next_atom_beyond_those_A": 2.37, "Voronoi_volume_A3": 15.3, "from_the_nearest_Ti_site_A": 1.52, "Bader_charge_e": 0.57}, "emptiest_Ti_site_before_it_was_emptied": {"height_A": 3.73, "neighbours_A": {"N": [2.11, 2.12, 2.12, 2.12, 2.13, 2.22]}, "next_atom_beyond_those_A": 2.92, "Voronoi_volume_A3": 9.7}, "nearest_atom_to_that_site_now_A": 2.12, "Cu_to_that_A": 4.07, "over_the_lowest_form_eV": {"r²SCAN": 0.51}}, {"form": "D", "Cu": {"height_A": 1.52, "neighbours_A": {"N": [2.03, 2.04, 2.07, 2.22]}, "next_atom_beyond_those_A": 2.49, "Voronoi_volume_A3": 11.1, "from_the_nearest_Ti_site_A": 0.37, "Bader_charge_e": 0.73}, "emptiest_Ti_site_before_it_was_emptied": {"height_A": 3.34, "neighbours_A": {"N": [2.1, 2.12, 2.12, 2.12, 2.16, 2.27]}, "next_atom_beyond_those_A": 2.8, "Voronoi_volume_A3": 9.8}, "nearest_atom_to_that_site_now_A": 2.14, "Cu_to_that_A": 2.65, "over_the_lowest_form_eV": {"r²SCAN": 0.72}}, {"form": "E", "Cu": {"height_A": 0.36, "neighbours_A": {"N": [1.89, 1.98]}, "next_atom_beyond_those_A": 2.65, "Voronoi_volume_A3": 15.5, "from_the_nearest_Ti_site_A": 1.65, "Bader_charge_e": 0.55}, "emptiest_Ti_site_before_it_was_emptied": {"height_A": 4.16, "neighbours_A": {"N": [2.1, 2.11, 2.12, 2.12, 2.12, 2.19]}, "next_atom_beyond_those_A": 2.86, "Voronoi_volume_A3": 9.6}, "nearest_atom_to_that_site_now_A": 2.12, "Cu_to_that_A": 3.86, "over_the_lowest_form_eV": {"r²SCAN": 0.75}}, {"form": "F", "Cu": {"height_A": 2.58, "neighbours_A": {"N": [2.0, 2.03, 2.13, 2.27]}, "next_atom_beyond_those_A": 2.51, "Voronoi_volume_A3": 14.2, "from_the_nearest_Ti_site_A": 0.28, "Bader_charge_e": 0.71}, "emptiest_Ti_site_before_it_was_emptied": {"height_A": 4.6, "neighbours_A": {"N": [2.08, 2.1, 2.12, 2.12, 2.13, 2.14]}, "next_atom_beyond_those_A": 2.92, "Voronoi_volume_A3": 9.4}, "nearest_atom_to_that_site_now_A": 2.12, "Cu_to_that_A": 2.75, "over_the_lowest_form_eV": {"r²SCAN": 0.84}}, {"form": "G", "Cu": {"height_A": 2.49, "neighbours_A": {"N": [1.91, 1.96]}, "next_atom_beyond_those_A": 2.29, "Voronoi_volume_A3": 15.3, "from_the_nearest_Ti_site_A": 0.6, "Bader_charge_e": 0.68}, "emptiest_Ti_site_before_it_was_emptied": {"height_A": 2.87, "neighbours_A": {"N": [1.99, 2.06, 2.12, 2.12, 2.15, 2.21]}, "next_atom_beyond_those_A": 2.93, "Voronoi_volume_A3": 9.4}, "nearest_atom_to_that_site_now_A": 2.02, "Cu_to_that_A": 2.42, "over_the_lowest_form_eV": {"r²SCAN": 1.59}}, {"form": "H", "Cu": {"height_A": 0.18, "neighbours_A": {"N": [1.89, 1.91]}, "next_atom_beyond_those_A": 2.42, "Voronoi_volume_A3": 18.6, "from_the_nearest_Ti_site_A": 2.27, "Bader_charge_e": 0.29}, "emptiest_Ti_site_before_it_was_emptied": {"height_A": 3.73, "neighbours_A": {"N": [2.11, 2.12, 2.12, 2.12, 2.13, 2.22]}, "next_atom_beyond_those_A": 2.92, "Voronoi_volume_A3": 9.7}, "nearest_atom_to_that_site_now_A": 2.06, "Cu_to_that_A": 4.45, "over_the_lowest_form_eV": {"r²SCAN": 1.89}}, {"form": "I", "Cu": {"height_A": 0.4, "neighbours_A": {"N": [1.9, 1.92, 2.13]}, "next_atom_beyond_those_A": 2.6, "Voronoi_volume_A3": 12.2, "from_the_nearest_Ti_site_A": 1.17, "Bader_charge_e": 0.5}, "emptiest_Ti_site_before_it_was_emptied": {"height_A": 1.74, "neighbours_A": {"N": [2.01, 2.07, 2.12, 2.12, 2.13]}, "next_atom_beyond_those_A": 2.9, "Voronoi_volume_A3": 11.4}, "nearest_atom_to_that_site_now_A": 1.69, "Cu_to_that_A": 3.06, "host_atoms_well_off_their_sites": 1, "over_the_lowest_form_eV": {"r²SCAN": 2.96}}], "main_hops": [{"hop": 1, "between_forms": ["B", "H"], "atoms_that_move_A": [["Cu", 3.0], ["Ti", 0.81]], "Cu_at_the_top": {"height_A": 0.24, "neighbours_A": {"N": [1.9]}, "next_atom_beyond_those_A": 2.33, "Voronoi_volume_A3": 20.7, "Bader_charge_e": -0.05}, "top_over_its_two_ends_eV": {"r²SCAN": [1.54, 0.13]}, "top_over_the_lowest_form_eV": {"r²SCAN": 2.02}}, {"hop": 2, "between_forms": ["E", "C"], "atoms_that_move_A": [["Ti", 2.68]], "Ti_at_the_top": {"height_A": 3.28, "neighbours_A": {"N": [1.84, 1.93, 1.96]}, "next_atom_beyond_those_A": 2.41, "Voronoi_volume_A3": 11.3, "Bader_charge_e": 1.91}, "top_over_its_two_ends_eV": {"r²SCAN": [2.03, 2.27]}, "top_over_the_lowest_form_eV": {"r²SCAN": 2.78}}, {"hop": 3, "between_forms": ["D", "I"], "atoms_that_move_A": [["Ti", 1.66], ["Cu", 1.46]], "Cu_at_the_top": {"height_A": 0.43, "neighbours_A": {"N": [1.92, 1.93, 2.06]}, "next_atom_beyond_those_A": 2.61, "Voronoi_volume_A3": 12.0, "Bader_charge_e": 0.53}, "top_over_its_two_ends_eV": {"r²SCAN": [2.43, 0.19]}, "top_over_the_lowest_form_eV": {"r²SCAN": 3.15}}, {"hop": 4, "between_forms": ["F", "one that isn't listed"], "atoms_that_move_A": [["Ti", 2.76]], "Ti_at_the_top": {"height_A": 3.82, "neighbours_A": {"N": [1.83, 1.92, 1.92]}, "next_atom_beyond_those_A": 2.37, "Voronoi_volume_A3": 11.0, "Bader_charge_e": 1.91}, "top_over_the_lowest_form_eV": {"r²SCAN": 3.37}}, {"hop": 5, "between_forms": ["G", "F"], "atoms_that_move_A": [["Ti", 2.71]], "Ti_at_the_top": {"height_A": 3.76, "neighbours_A": {"N": [1.88, 1.95, 1.96]}, "next_atom_beyond_those_A": 2.4, "Voronoi_volume_A3": 11.0, "Bader_charge_e": 1.92}, "top_over_its_two_ends_eV": {"r²SCAN": [1.79, 2.53]}, "top_over_the_lowest_form_eV": {"r²SCAN": 3.37}}], "lowest_route_along_[001]": {"hops_in_a_repeat": 10, "repeat_A": {"[001]": 4.23, "[1-50]": 0.0}, "highest_hop": 2, "migration_barrier_eV": {"r²SCAN": 2.78, "PBEsol": 2.83, "RPBE": 2.56}}, "lowest_route_along_[1-50]": {"hops_in_a_repeat": 27, "repeat_A": {"[001]": 0.0, "[1-50]": 10.79}, "highest_hop": 5, "migration_barrier_eV": {"r²SCAN": 3.37, "PBEsol": 3.42, "RPBE": 3.04}}}], "result": {"in the perfect crystal": {"migration_barrier_eV": {"r²SCAN": 2.91, "PBEsol": 3.0, "RPBE": 2.62}}, "along [001]": {"migration_barrier_eV": {"r²SCAN": 2.78, "PBEsol": 2.83, "RPBE": 2.56}}, "along [1-50]": {"migration_barrier_eV": {"r²SCAN": 3.37, "PBEsol": 3.42, "RPBE": 3.04}}, "segregation_energy_eV_negative_if_bound": {"r²SCAN": -1.42, "PBEsol": -1.29, "RPBE": -1.37}, "easiest_top_over_the_lowest_state_in_the_perfect_crystal_eV": {"r²SCAN": 1.36, "PBEsol": 1.54, "RPBE": 1.19}, "easiest_direction_less_the_perfect_crystal_eV": {"r²SCAN": -0.13, "PBEsol": -0.16, "RPBE": -0.05}, "agreement": "In r²SCAN and PBEsol the migration barrier is lower along the boundary. In RPBE the difference is within 0.05 eV of zero. They span 0.11 eV, or 69% of the largest.", "with_the_segregation_energy_counted": {"about": "That difference plus the segregation energy is the change in the activation energy of the flux that this defect carries, while it's dilute and in equilibrium with the perfect crystal. A strongly bound one soon fills its sites, and then gains less. Another defect may carry more.", "easiest_direction_less_the_perfect_crystal_eV": {"r²SCAN": -1.55, "PBEsol": -1.45, "RPBE": -1.43}, "agreement": "The methods agree on the sign. In r²SCAN, PBEsol and RPBE that flux has a lower activation energy along the boundary. They span 0.12 eV, or 8% of the largest."}, "log10_rates": {"about": "The common logarithm of (kT/h) exp(−E/kT), per second, with that migration barrier as E. The prefactor is assumed, and entropies and correlation are left out, so it may be off by a few powers of ten. It's for a defect that is already there.", "at_100_C": {"easiest direction": {"r²SCAN": -24.7, "PBEsol": -25.3, "RPBE": -21.7, "spread": 3.6}, "perfect crystal": {"r²SCAN": -26.4, "PBEsol": -27.6, "RPBE": -22.5, "spread": 5.1}}, "at_400_C": {"easiest direction": {"r²SCAN": -7.7, "PBEsol": -8.0, "RPBE": -6.0, "spread": 2.0}, "perfect crystal": {"r²SCAN": -8.6, "PBEsol": -9.3, "RPBE": -6.5, "spread": 2.8}}}}, "structures": {"of": "Cu in place of Ti, with one Ti vacancy, at the boundary, relaxed in r²SCAN", "cell_A": [[8.4644, 0.0, 0.0], [4.2322, 10.79, 0.0], [0.0, 0.0, 26.5496]], "boundary_at_z_A": 13.27, "symbols": "N N N N N N N N N N N N Ti Ti Ti Ti Ti Ti Ti Ti Ti Ti Ti Ti N N N N N N N N N N N N N N N N N N N N N N N N N N N N N N N N N N N N N N N N N N N N N N N N N N N N N N N N N N N N N N N N N N N N N N N N N N N N N N N N N N N N N N N N N N N N N N N N N N N N N N N N Ti Ti Ti Ti Ti Ti Ti Ti Ti Ti Ti Ti Ti Ti Ti Ti Ti Ti Ti Ti Ti Ti Ti Ti Ti Ti Ti Ti Ti Ti Ti Ti Ti Ti Ti Ti Ti Ti Ti Ti Ti Ti Ti Ti Ti Ti Ti Ti Ti Ti Ti Ti Ti Ti Ti Ti Ti Ti Ti Ti Ti Ti Ti Ti Ti Ti Ti Ti Ti Ti Ti Ti Ti Ti Ti Ti Ti Ti Ti Ti Ti Ti Ti Ti Ti Ti Ti Ti Ti Ti Ti Ti Ti Ti Ti Ti Ti Ti Ti Ti Ti Ti Cu", "lowest_form_A": [[1.06, 7.42, 0.96], [3.17, 5.31, 1.12], [1.06, 3.24, 1.57], [3.17, 3.24, 24.98], [1.06, 5.31, 25.43], [3.17, 7.42, 25.59], [5.29, 7.42, 0.96], [7.41, 5.31, 1.12], [5.29, 3.24, 1.57], [7.41, 3.24, 24.98], [5.29, 5.31, 25.43], [7.41, 7.42, 25.59], [3.17, 7.29, 0.97], [1.06, 5.28, 1.25], [3.17, 3.27, 1.74], [1.06, 3.27, 24.81], [3.17, 5.28, 25.3], [1.06, 7.29, 25.58], [7.41, 7.29, 0.97], [5.29, 5.28, 1.25], [7.41, 3.27, 1.74], [5.29, 3.27, 24.81], [7.41, 5.28, 25.3], [5.29, 7.29, 25.58], [3.17, 1.22, 2.03], [1.06, 10.0, 2.51], [3.17, 7.92, 2.92], [1.06, 5.79, 3.28], [3.17, 3.72, 3.7], [1.06, 1.65, 4.14], [3.17, 10.38, 4.59], [1.06, 8.3, 5.01], [3.17, 6.21, 5.38], [1.06, 4.15, 5.82], [3.17, 2.07, 6.24], [1.06, -0.01, 6.66], [3.17, 8.7, 7.07], [1.06, 6.63, 7.47], [3.17, 4.56, 7.87], [1.06, 2.48, 8.29], [3.17, 0.39, 8.72], [1.06, 9.12, 9.16], [3.17, 7.03, 9.49], [1.06, 5.0, 10.01], [3.17, 2.87, 10.36], [1.05, 0.78, 10.8], [3.17, 9.6, 11.26], [1.0, 7.51, 11.67], [3.17, 5.35, 12.13], [1.06, 3.37, 12.33], [3.17, 3.41, 14.25], [1.06, 5.51, 14.41], [3.17, 7.65, 14.56], [1.05, 9.57, 15.33], [3.17, 0.78, 15.76], [1.06, 2.9, 16.2], [3.17, 4.97, 16.54], [1.04, 7.1, 16.95], [3.17, 9.18, 17.41], [1.06, 0.42, 17.84], [3.17, 2.51, 18.26], [1.06, 4.59, 18.67], [3.17, 6.63, 19.16], [1.06, 8.72, 19.49], [3.17, 0.01, 19.9], [1.06, 2.1, 20.31], [3.17, 4.17, 20.73], [1.06, 6.24, 21.14], [3.17, 8.31, 21.55], [1.06, 10.39, 21.96], [3.17, 1.66, 22.4], [1.06, 3.73, 22.85], [3.17, 5.8, 23.28], [1.06, 7.92, 23.62], [3.17, 10.01, 24.04], [1.06, 1.22, 24.52], [7.41, 1.22, 2.03], [5.29, 10.0, 2.51], [7.41, 7.92, 2.93], [5.29, 5.79, 3.28], [7.41, 3.72, 3.7], [5.29, 1.65, 4.15], [7.41, 10.38, 4.59], [5.29, 8.3, 5.01], [7.41, 6.22, 5.41], [5.29, 4.15, 5.82], [7.41, 2.08, 6.25], [5.29, -0.01, 6.66], [7.41, 8.7, 7.06], [5.29, 6.62, 7.47], [7.41, 4.57, 7.87], [5.29, 2.48, 8.29], [7.41, 0.39, 8.73], [5.28, 9.12, 9.16], [7.41, 7.06, 9.58], [5.29, 5.0, 10.01], [7.41, 2.88, 10.36], [5.3, 0.78, 10.8], [7.4, 9.55, 11.28], [5.35, 7.51, 11.67], [7.41, 5.48, 12.15], [5.29, 3.37, 12.33], [7.41, 3.4, 14.24], [5.28, 5.51, 14.41], [7.4, 7.57, 14.85], [5.29, 9.57, 15.33], [7.4, 0.8, 15.76], [5.29, 2.9, 16.2], [7.41, 5.03, 16.55], [5.31, 7.09, 16.95], [7.41, 9.14, 17.4], [5.29, 0.42, 17.84], [7.41, 2.53, 18.26], [5.28, 4.59, 18.67], [7.41, 6.65, 19.08], [5.29, 8.72, 19.49], [7.4, 0.0, 19.9], [5.29, 2.1, 20.31], [7.41, 4.18, 20.72], [5.29, 6.24, 21.14], [7.41, 8.31, 21.54], [5.29, 10.39, 21.96], [7.41, 1.66, 22.4], [5.29, 3.73, 22.85], [7.41, 5.8, 23.25], [5.29, 7.92, 23.62], [7.41, 10.01, 24.04], [5.29, 1.22, 24.52], [1.06, 1.25, 2.2], [3.17, 10.06, 2.63], [1.06, 7.97, 2.87], [3.17, 5.8, 3.36], [1.06, 3.73, 3.73], [3.17, 1.67, 4.18], [1.06, 10.36, 4.62], [3.17, 8.3, 4.96], [1.05, 6.22, 5.36], [3.17, 4.13, 5.78], [1.06, 2.08, 6.2], [3.18, -0.01, 6.66], [1.06, 8.7, 7.11], [3.17, 6.61, 7.41], [1.05, 4.57, 7.94], [3.17, 2.49, 8.33], [1.05, 0.42, 8.69], [3.18, 9.02, 9.17], [1.15, 7.05, 9.57], [3.17, 5.04, 9.95], [1.07, 2.81, 10.42], [3.17, 0.71, 10.68], [1.06, 9.5, 11.11], [1.1, 5.57, 12.01], [3.17, 3.43, 12.33], [1.05, 3.53, 14.25], [3.17, 5.54, 14.55], [1.08, 7.53, 15.02], [3.18, 9.55, 15.46], [1.06, 0.74, 15.89], [3.17, 2.79, 16.14], [1.14, 5.06, 16.6], [1.13, 9.09, 17.43], [3.17, 0.43, 17.88], [1.06, 2.52, 18.23], [3.17, 4.65, 18.59], [1.1, 6.67, 18.99], [3.18, 8.68, 19.41], [1.06, 0.01, 19.9], [3.17, 2.1, 20.35], [1.06, 4.17, 20.78], [3.17, 6.22, 21.22], [1.06, 8.29, 21.58], [3.17, 10.37, 21.92], [1.06, 1.68, 22.37], [3.17, 3.75, 22.82], [1.05, 5.8, 23.22], [3.17, 7.97, 23.68], [1.06, 10.06, 23.92], [3.17, 1.26, 24.35], [5.29, 1.25, 2.2], [7.41, 10.06, 2.62], [5.29, 7.97, 2.87], [7.41, 5.8, 3.35], [5.29, 3.73, 3.73], [7.41, 1.67, 4.18], [5.29, 10.36, 4.62], [7.41, 8.29, 4.97], [5.3, 6.22, 5.36], [7.41, 4.13, 5.78], [5.29, 2.08, 6.2], [7.4, -0.0, 6.65], [5.29, 8.7, 7.11], [7.41, 6.64, 7.49], [5.29, 4.57, 7.94], [7.41, 2.51, 8.34], [5.3, 0.42, 8.69], [7.4, 9.1, 9.13], [5.2, 7.05, 9.57], [7.41, 5.0, 9.95], [5.28, 2.81, 10.42], [7.41, 0.74, 10.69], [5.29, 9.5, 11.11], [7.41, 7.52, 11.54], [5.25, 5.57, 12.0], [7.41, 3.51, 12.32], [5.3, 3.53, 14.25], [7.41, 5.54, 14.55], [5.27, 7.53, 15.02], [7.41, 9.54, 15.48], [5.29, 0.74, 15.89], [7.41, 2.84, 16.15], [5.21, 5.06, 16.6], [7.41, 7.06, 17.02], [5.22, 9.09, 17.43], [7.41, 0.48, 17.89], [5.28, 2.53, 18.23], [7.41, 4.6, 18.6], [5.24, 6.67, 18.99], [7.4, 8.71, 19.44], [5.29, 0.01, 19.9], [7.41, 2.11, 20.34], [5.28, 4.17, 20.78], [7.41, 6.24, 21.16], [5.28, 8.29, 21.58], [7.41, 10.37, 21.92], [5.29, 1.68, 22.37], [7.41, 3.75, 22.82], [5.3, 5.8, 23.22], [7.41, 7.98, 23.68], [5.29, 10.06, 23.92], [7.4, 1.26, 24.35], [3.17, 8.4, 12.77]], "top_of_the_easiest_route_A": [[1.06, 7.42, 0.96], [3.17, 5.31, 1.12], [1.06, 3.24, 1.57], [3.17, 3.24, 24.98], [1.06, 5.31, 25.43], [3.17, 7.42, 25.59], [5.29, 7.42, 0.96], [7.41, 5.31, 1.12], [5.29, 3.24, 1.57], [7.41, 3.24, 24.98], [5.29, 5.31, 25.43], [7.41, 7.42, 25.59], [3.17, 7.29, 0.97], [1.06, 5.28, 1.25], [3.17, 3.27, 1.74], [1.06, 3.27, 24.81], [3.17, 5.28, 25.3], [1.06, 7.29, 25.58], [7.41, 7.29, 0.97], [5.29, 5.28, 1.25], [7.41, 3.27, 1.74], [5.29, 3.27, 24.81], [7.41, 5.28, 25.3], [5.29, 7.29, 25.58], [3.18, 1.22, 2.04], [1.06, 10.0, 2.53], [3.18, 7.92, 2.92], [1.06, 5.79, 3.27], [3.18, 3.72, 3.7], [1.06, 1.65, 4.16], [3.17, 10.37, 4.61], [1.06, 8.3, 5.02], [3.18, 6.21, 5.38], [1.06, 4.15, 5.82], [3.17, 2.07, 6.25], [1.05, -0.02, 6.67], [3.17, 8.68, 7.06], [1.07, 6.61, 7.4], [3.18, 4.55, 7.85], [1.05, 2.48, 8.3], [3.16, 0.39, 8.73], [1.0, 9.2, 9.23], [3.3, 6.84, 9.43], [1.09, 4.95, 9.98], [3.17, 2.86, 10.35], [1.01, 0.77, 10.79], [3.17, 9.65, 11.44], [1.11, 7.65, 11.72], [3.2, 5.36, 12.11], [1.07, 3.42, 12.31], [3.18, 3.4, 14.24], [1.06, 5.52, 14.41], [3.17, 7.62, 14.73], [1.04, 9.61, 15.3], [3.17, 0.83, 15.77], [1.06, 2.91, 16.19], [3.17, 5.03, 16.54], [1.06, 7.1, 16.96], [3.17, 9.17, 17.39], [1.06, 0.44, 17.84], [3.17, 2.51, 18.27], [1.06, 4.59, 18.68], [3.17, 6.66, 19.07], [1.06, 8.73, 19.5], [3.17, 0.02, 19.91], [1.06, 2.1, 20.32], [3.17, 4.18, 20.73], [1.06, 6.25, 21.13], [3.17, 8.32, 21.55], [1.06, 10.4, 21.97], [3.17, 1.67, 22.41], [1.06, 3.74, 22.85], [3.17, 5.81, 23.26], [1.06, 7.93, 23.62], [3.17, 10.01, 24.05], [1.06, 1.23, 24.52], [7.41, 1.22, 2.04], [5.29, 10.0, 2.53], [7.41, 7.92, 2.94], [5.29, 5.79, 3.29], [7.41, 3.72, 3.7], [5.29, 1.65, 4.16], [7.4, 10.37, 4.61], [5.29, 8.3, 5.01], [7.41, 6.22, 5.41], [5.29, 4.15, 5.82], [7.4, 2.07, 6.26], [5.29, -0.02, 6.69], [7.41, 8.7, 7.08], [5.31, 6.62, 7.46], [7.42, 4.58, 7.87], [5.29, 2.49, 8.3], [7.39, 0.42, 8.74], [5.25, 9.1, 9.18], [7.38, 7.07, 9.57], [5.32, 4.99, 9.99], [7.41, 2.88, 10.36], [5.26, 0.83, 10.82], [7.32, 9.57, 11.3], [5.38, 7.5, 11.64], [7.45, 5.51, 12.11], [5.3, 3.38, 12.32], [7.42, 3.41, 14.23], [5.3, 5.52, 14.38], [7.4, 7.59, 14.83], [5.29, 9.61, 15.29], [7.4, 0.83, 15.75], [5.29, 2.91, 16.19], [7.41, 5.03, 16.55], [5.29, 7.1, 16.95], [7.4, 9.17, 17.4], [5.29, 0.44, 17.84], [7.4, 2.52, 18.26], [5.29, 4.59, 18.68], [7.4, 6.66, 19.08], [5.29, 8.73, 19.5], [7.4, 0.02, 19.9], [5.29, 2.1, 20.31], [7.41, 4.18, 20.73], [5.29, 6.24, 21.13], [7.41, 8.32, 21.55], [5.29, 10.4, 21.97], [7.41, 1.67, 22.41], [5.29, 3.74, 22.85], [7.41, 5.81, 23.26], [5.29, 7.93, 23.62], [7.41, 10.01, 24.05], [5.29, 1.23, 24.52], [1.06, 1.25, 2.21], [3.17, 10.05, 2.64], [1.06, 7.97, 2.87], [3.18, 5.8, 3.34], [1.06, 3.73, 3.72], [3.18, 1.67, 4.19], [1.06, 10.36, 4.65], [3.17, 8.28, 4.96], [1.06, 6.21, 5.32], [3.18, 4.13, 5.78], [1.05, 2.08, 6.21], [3.17, -0.02, 6.68], [1.09, 8.67, 7.18], [3.12, 6.64, 7.44], [1.06, 4.62, 7.95], [3.16, 2.49, 8.32], [0.99, 0.37, 8.69], [2.61, 8.44, 10.0], [1.15, 5.62, 11.9], [3.14, 4.94, 9.94], [1.06, 2.78, 10.42], [3.11, 0.77, 10.66], [0.83, 9.66, 11.26], [3.17, 3.43, 12.33], [1.05, 3.55, 14.24], [3.18, 5.53, 14.48], [1.02, 7.55, 14.98], [3.18, 9.61, 15.44], [1.06, 0.77, 15.89], [3.17, 2.86, 16.15], [1.07, 5.03, 16.61], [3.17, 7.09, 16.98], [1.06, 9.14, 17.43], [3.17, 0.45, 17.88], [1.06, 2.53, 18.23], [3.17, 4.6, 18.62], [1.06, 6.67, 19.04], [3.17, 8.74, 19.45], [1.06, 0.02, 19.91], [3.17, 2.1, 20.35], [1.06, 4.17, 20.77], [3.17, 6.24, 21.19], [1.06, 8.31, 21.58], [3.17, 10.38, 21.94], [1.06, 1.69, 22.38], [3.17, 3.75, 22.82], [1.06, 5.81, 23.21], [3.17, 7.98, 23.68], [1.06, 10.07, 23.93], [3.17, 1.26, 24.36], [5.29, 1.25, 2.21], [7.41, 10.05, 2.64], [5.29, 7.97, 2.87], [7.4, 5.8, 3.33], [5.29, 3.73, 3.73], [7.4, 1.67, 4.2], [5.29, 10.36, 4.64], [7.4, 8.28, 4.99], [5.3, 6.22, 5.38], [7.41, 4.15, 5.78], [5.3, 2.08, 6.22], [7.4, -0.06, 6.72], [5.25, 8.69, 7.16], [7.48, 6.65, 7.54], [5.3, 4.58, 7.93], [7.41, 2.53, 8.33], [5.33, 0.44, 8.71], [7.43, 9.08, 9.15], [5.26, 7.05, 9.55], [7.49, 5.04, 9.94], [5.29, 2.83, 10.41], [7.41, 0.72, 10.68], [5.3, 9.46, 11.11], [7.46, 7.5, 11.49], [5.27, 5.56, 11.98], [7.43, 3.54, 12.3], [5.31, 3.54, 14.23], [7.41, 5.54, 14.52], [5.31, 7.55, 14.98], [7.4, 9.58, 15.46], [5.28, 0.77, 15.88], [7.41, 2.85, 16.14], [5.28, 5.03, 16.6], [7.4, 7.09, 17.0], [5.28, 9.14, 17.43], [7.4, 0.45, 17.87], [5.29, 2.53, 18.23], [7.4, 4.6, 18.62], [5.29, 6.67, 19.03], [7.4, 8.73, 19.46], [5.29, 0.02, 19.91], [7.41, 2.1, 20.35], [5.29, 4.17, 20.77], [7.4, 6.24, 21.19], [5.29, 8.31, 21.58], [7.4, 10.38, 21.94], [5.29, 1.69, 22.38], [7.41, 3.75, 22.82], [5.29, 5.81, 23.21], [7.41, 7.98, 23.68], [5.29, 10.07, 23.93], [7.4, 1.26, 24.35], [2.78, 8.29, 12.88]]}, "run_times": ["search for forms and paths on the learned potential PET-MAD, 2 runs (231 atoms): 53 to 11,254 s each on 16 vCPUs (AMD EPYC, AMD EPYC 9755).", "r²SCAN relaxations of forms, paths and saddles in the DFT code, 76 runs (231 atoms): 215 to 9,044 s each on 16 vCPUs (AMD EPYC, AMD EPYC 9755, Intel Xeon).", "search for forms and paths on the learned potential PET-MAD, 16 runs (127 to 231 atoms): 2 to 4,592 s each on 8 vCPUs (AMD EPYC, AMD EPYC 9755, Intel Xeon).", "r²SCAN relaxations of forms, paths and saddles in the DFT code, 29 runs (231 atoms): 15 to 97 s each on one H100.", "force constants on the learned potential PET-MAD, from which DFT's optimiser starts, 22 runs (231 atoms): 49 to 137 s each on 8 vCPUs (AMD EPYC 9755).", "r²SCAN single point, with a search for lower electronic states, in the DFT code, 17 runs (127 to 432 atoms): 41 to 154 s each on one H100.", "PBEsol stresses of the perfect crystal, for its lattice, in the DFT code (2 atoms): 5 s on 16 vCPUs (AMD EPYC).", "PBEsol single point, with a search for lower electronic states, in the DFT code, 5 runs (231 to 232 atoms): 40 to 50 s each on one H100.", "RPBE stresses of the perfect crystal, for its lattice, in the DFT code (2 atoms): 5 s on 16 vCPUs (AMD EPYC).", "RPBE single point, with a search for lower electronic states, in the DFT code, 6 runs (127 to 232 atoms): 26 to 44 s each on one H100.", "r²SCAN single point, with a search for lower electronic states, in the DFT code, 6 runs (127 to 232 atoms): 30 to 71 s each on one H200.", "r²SCAN relaxations of forms, paths and saddles in the DFT code, 4 runs (127 atoms): 326 to 825 s each on 8 vCPUs (AMD EPYC).", "PBEsol single point, with a search for lower electronic states, in the DFT code, 3 runs (127 atoms): 23 to 25 s each on one H200.", "RPBE single point, with a search for lower electronic states, in the DFT code, 2 runs (127 atoms): 23 to 25 s each on one H200.", "r²SCAN single point, with a search for lower electronic states, in the DFT code (128 atoms): 316 s on 16 vCPUs (AMD EPYC).", "PBEsol single point, with a search for lower electronic states, in the DFT code (128 atoms): 151 s on 16 vCPUs (AMD EPYC).", "RPBE single point, with a search for lower electronic states, in the DFT code (128 atoms): 141 s on 16 vCPUs (AMD EPYC).", "r²SCAN relaxation (127 atoms): 120 s on 8 vCPUs (AMD EPYC).", "r²SCAN relaxation (431 atoms): 25 s on one H100."]}